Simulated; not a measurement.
{"material": "amorphous Si₉₂Al₈ oxynitride with 33% N", "family": "silicate, aluminate and oxynitride glasses", "design": {"Al": 8, "Mg": 0, "Sr": 0, "La": 0, "Y": 0, "Sc": 0, "Ta": 0, "Ti": 0, "nitrogen": 33}, "nominal_atomic_percent": {"Si": 34.3, "Al": 2.98, "O": 42.02, "N": 20.7}, "method": "One small cell of this glass, which a learned potential quenched from the melt. r²SCAN in the DFT code relaxed the atoms without spin, in a cell whose volume the potential had set, and HSE06 was run on the result. A gap lies between a cell's highest filled and lowest empty levels at Γ, so tail and defect states count. The formation energy is from the elements' crystals and O₂ and N₂ molecules, with no correction. The quench is many orders of magnitude faster than any real melt's, and the glass has no hydrogen or pores, so a deposited film may be denser or lighter. This composition may crystallise, unmix or lose nitrogen when it is really melted.", "check_against_measurements": "None of these values has been checked against measurements.", "atoms_in_the_cell": {"Al": 3, "N": 17, "O": 33, "Si": 27}, "shows_crystalline_order": false, "formation_energy_ev_per_atom": -2.192, "r2scan_gap_ev": 3.427, "hse06_gap_ev": 4.358, "relaxation": {"converged": true, "steps": 7, "energy_change_ev": -0.106, "largest_force_left_ev_per_angstrom": 0.037}, "structure_from_the_learned_potential": {"cubic_cell_side_angstrom": 10.08, "positions_angstrom": {"Al": [[1.245, 4.448, 2.003], [2.382, 5.138, 6.714], [4.029, 5.036, 9.002]], "N": [[6.946, 0.076, 5.667], [5.014, 6.607, 8.326], [3.088, 9.285, 6.512], [5.333, 7.729, 5.527], [1.763, 0.333, 3.97], [0.038, 7.095, 8.067], [6.479, 8.17, 0.272], [1.226, 7.104, 0.137], [7.049, 2.649, 1.272], [3.951, 9.146, 9.499], [7.058, 8.783, 3.326], [7.688, 3.83, 8.658], [9.521, 1.308, 2.512], [8.826, 7.991, 5.638], [7.867, 2.818, 6.098], [3.086, 2.034, 5.561], [2.513, 8.686, 1.859]], "O": [[3.6, 6.297, 6.138], [2.477, 7.875, 4.375], [1.459, 9.53, 8.701], [9.383, 0.549, 6.569], [7.701, 9.176, 8.042], [9.326, 8.848, 9.972], [5.257, 4.141, 9.842], [4.552, 3.081, 2.387], [2.495, 3.868, 0.757], [2.288, 5.499, 8.465], [0.005, 2.903, 7.553], [0.088, 4.579, 9.536], [0.255, 2.414, 4.914], [1.819, 2.841, 2.842], [6.92, 4.374, 3.243], [6.091, 5.025, 6.476], [0.936, 5.796, 5.974], [7.578, 0.151, 0.844], [7.499, 5.274, 0.912], [5.045, 9.801, 1.822], [2.058, 5.95, 2.359], [4.484, 9.862, 4.405], [3.378, 1.34, 8.182], [3.603, 3.933, 7.414], [0.021, 8.405, 3.239], [5.49, 2.158, 6.734], [3.964, 6.723, 0.564], [6.243, 2.001, 4.016], [3.08, 1.22, 1.078], [9.253, 2.057, 9.955], [9.615, 4.471, 2.293], [8.581, 5.413, 6.635], [8.351, 6.495, 3.271]], "Si": [[5.278, 6.421, 6.676], [3.871, 2.348, 6.959], [3.006, 9.831, 8.171], [3.564, 7.925, 5.563], [5.956, 9.134, 4.708], [6.597, 1.778, 5.601], [4.93, 7.692, 9.62], [6.815, 3.995, 0.091], [8.145, 5.134, 2.429], [7.484, 4.278, 6.971], [8.495, 1.642, 1.285], [8.265, 9.446, 6.494], [9.314, 3.313, 8.933], [2.477, 7.061, 1.284], [8.628, 7.974, 3.85], [3.081, 0.467, 5.124], [1.608, 8.842, 3.342], [0.704, 1.667, 3.517], [9.454, 2.16, 6.226], [7.78, 9.037, 9.64], [9.667, 6.605, 6.478], [3.598, 9.762, 1.05], [0.54, 8.309, 9.203], [6.504, 9.16, 1.734], [0.842, 5.926, 9.077], [3.122, 2.707, 1.711], [6.159, 3.005, 2.738]]}}, "structure_relaxed_by_dft": {"cubic_cell_side_angstrom": 10.08, "positions_angstrom": {"Al": [[1.233, 4.438, 1.981], [2.37, 5.12, 6.705], [3.984, 5.052, 9.085]], "N": [[6.928, 0.078, 5.679], [5.01, 6.608, 8.317], [3.102, 9.299, 6.507], [5.329, 7.733, 5.535], [1.779, 0.329, 3.964], [0.024, 7.107, 8.053], [6.475, 8.162, 0.276], [1.223, 7.116, 0.121], [7.066, 2.668, 1.296], [3.943, 9.135, 9.504], [7.069, 8.79, 3.323], [7.695, 3.83, 8.666], [9.508, 1.331, 2.55], [8.812, 7.981, 5.626], [7.878, 2.813, 6.086], [3.112, 2.054, 5.557], [2.535, 8.672, 1.866]], "O": [[3.592, 6.288, 6.134], [2.475, 7.858, 4.374], [1.46, 9.542, 8.679], [9.383, 0.537, 6.562], [7.698, 9.151, 8.031], [9.335, 8.877, 9.979], [5.252, 4.141, 9.836], [4.563, 3.089, 2.399], [2.545, 3.879, 0.753], [2.278, 5.536, 8.445], [0.003, 2.894, 7.557], [0.096, 4.587, 9.53], [0.274, 2.407, 4.928], [1.809, 2.846, 2.808], [6.937, 4.372, 3.267], [6.085, 5.011, 6.474], [0.914, 5.776, 5.975], [7.586, 0.143, 0.849], [7.477, 5.272, 0.911], [5.047, 9.797, 1.822], [2.035, 5.946, 2.335], [4.493, 9.856, 4.405], [3.387, 1.337, 8.182], [3.591, 3.93, 7.438], [0.031, 8.409, 3.248], [5.499, 2.175, 6.759], [3.942, 6.669, 0.519], [6.222, 2.004, 4.033], [3.089, 1.219, 1.105], [9.283, 2.086, 9.99], [9.602, 4.444, 2.26], [8.56, 5.414, 6.63], [8.377, 6.496, 3.239]], "Si": [[5.266, 6.404, 6.664], [3.877, 2.355, 6.965], [3.01, 9.829, 8.161], [3.557, 7.925, 5.569], [5.949, 9.133, 4.708], [6.589, 1.786, 5.614], [4.92, 7.681, 9.604], [6.811, 3.99, 0.088], [8.141, 5.12, 2.413], [7.474, 4.265, 6.975], [8.51, 1.666, 1.31], [8.254, 9.446, 6.485], [9.32, 3.312, 8.938], [2.465, 7.059, 1.269], [8.637, 7.964, 3.835], [3.094, 0.489, 5.125], [1.62, 8.839, 3.347], [0.715, 1.663, 3.53], [9.457, 2.15, 6.23], [7.781, 9.029, 9.636], [9.651, 6.596, 6.479], [3.601, 9.765, 1.048], [0.542, 8.321, 9.187], [6.512, 9.167, 1.731], [0.826, 5.945, 9.06], [3.143, 2.715, 1.718], [6.168, 3.013, 2.764]]}}, "run_times": ["a learned potential's quench at 7 K/ps in LAMMPS, 4 melts to a run, 4 runs (397 to 400 atoms): 4,204 to 4,973 s each on 4 vCPUs (AMD EPYC).", "a learned potential's quench of 6 small cells in LAMMPS (78 atoms): 203 s on 4 vCPUs (AMD EPYC).", "r²SCAN relaxation, 6 runs (78 to 80 atoms): 21 to 48 s each on 16 vCPUs (Intel Xeon).", "r²SCAN single point, 6 runs (78 to 80 atoms): 9 to 20 s each on 16 vCPUs (Intel Xeon).", "HSE06 single point, 6 runs (78 to 80 atoms): 22 to 32 s each on 16 vCPUs (Intel Xeon)."]}